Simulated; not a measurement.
{"property": "segregation of a dopant, solute or vacancy to a planar fault", "host": "AlSb", "host_structure": "zinc-blende", "fault": "intrinsic stacking fault on (1 1 1)", "guest": "Se on a site of Sb, at a charge of +1", "series": ["Guests on sites of Sb at the intrinsic stacking fault on (1 1 1) in zinc-blende AlSb"], "definition": "A segregation energy is that of the cell with the guest at a site, less that with it at the reference, 13.8 Å from the fault's middle. A negative one means that the fault binds the guest. The cell has a uniform background of opposite charge, and no free carriers. The record is for this charge alone, which needn't be the stable one. The fault is polar: in r²SCAN an electron's potential energy steps by +0.005 eV across it, as the height rises towards the cation face. So a positive guest lies 0.005 eV higher anywhere below the fault, until free carriers screen the step. Its energies are shifted to count from the crystal on the other side, with the repeated cell's own field taken out. Every method takes r²SCAN's step, so they agree more than they otherwise would. ", "method": "r²SCAN in VASP 6.6.1, with plane waves and PAW, in a fixed periodic cell of 192 sites, in which the faults lie 29 Å apart and the guest 15.1 Å from its images. The learned potential PET-MAD, which knows no charge, relaxed 20 starts, with the guest or its neighbours pushed off each site. r²SCAN relaxed every atom, from each ideal site, shaken and without symmetry. It took the PAW files Sb_GW, Al and Se, and our own optimiser moved the atoms. Any Bader charges are critic2's, on VASP's grid, and any moments are within the PAW spheres. The plane waves had a cutoff of 350 eV, with Gaussian smearing of 0.01 eV, and energies are taken to zero width. The k-mesh was 2×2×1, shifted off Γ. Each final structure was run with and without spin, unless it had closed shells and a gap of over 0.4 eV, and the lower state kept. HSE06 and PBEsol repeated the main sites as single points on r²SCAN's structures, at 350 and 350 eV. The structures were scaled by 0.998 for PBEsol, which brings the pure host to that functional's own volume. HSE06 began from r²SCAN's spin, at the one k-point (¼, ¼, ¼) and with a coarser grid for the orbitals, and its energies add r²SCAN's change from those to its own mesh and grid. There is no spin–orbit coupling, and no vibration or temperature. Neighbours are listed out to 3.26 Å, or to 1.22 times the nearest one's distance if that is more. The clean fault's and the perfect crystal's values are from smaller cells, with their own meshes and cutoffs. VASP's warning BRMIX is harmless where it comes from starting a charged cell with neutral atoms' densities.", "known_errors": "No segregation energy has been checked against a measurement. Wider or longer cells moved ten guests' energies by 0.003 eV (3%) on average, and at most by 0.019. A search with about three times the starts, and harder shakes, changed one of 32 cases drawn at random by over 0.01 eV: an interstitial H, by 0.08. None of those guests had a lone pair. Any checks and tests that are quoted were made in another program, our DFT code, on like cells. On 33 cases in semiconductors, the two programs' segregation energies differed on average by 0.005 eV (2%) in r²SCAN and 0.004 (2%) in HSE06, and at most by 0.04 of 1.5 eV.", "segregation_energy_on_the_site_nearest_the_fault's_middle_eV": {"r2SCAN": 0.005, "HSE06": 0.003, "PBEsol": 0.003}, "agreement": "Every method is within 0.01 of zero.", "lowest_site_near_the_fault": {"height_ang": 3.14, "segregation_energy_eV": {"r2SCAN": 0.004, "HSE06": 0.001, "PBEsol": 0.0}}, "sites": [{"height_ang": -0.45, "segregation_energy_eV": {"r2SCAN": 0.005, "HSE06": 0.003, "PBEsol": 0.003}, "r2SCAN": {"without_the_guest": {"stacking": "hexagonal", "neighbours_ang": "3 Al at 2.679, 1 Al at 2.688"}, "neighbours_ang": "3 Al at 2.629, 1 Al at 2.640", "move_off_the_site_ang": 0.01, "bader_charge_e": -1.5, "gap_on_a_mesh_that_misses_the_band_edges_eV": 1.39}}, {"height_ang": 3.14, "segregation_energy_eV": {"r2SCAN": 0.004, "HSE06": 0.001, "PBEsol": 0.0}, "r2SCAN": {"without_the_guest": {"stacking": "hexagonal", "neighbours_ang": "3 Al at 2.677, 1 Al at 2.688"}, "neighbours_ang": "3 Al at 2.630, 1 Al at 2.637", "move_off_the_site_ang": 0.0, "bader_charge_e": -1.5, "gap_on_a_mesh_that_misses_the_band_edges_eV": 1.46}}, {"height_ang": -4.03, "segregation_energy_eV": {"r2SCAN": 0.007}, "r2SCAN": {"without_the_guest": {"stacking": "cubic", "neighbours_ang": "4 Al at 2.678"}, "neighbours_ang": "1 Al at 2.624, 3 Al at 2.631", "move_off_the_site_ang": 0.01, "bader_charge_e": -1.5, "gap_on_a_mesh_that_misses_the_band_edges_eV": 1.4}}, {"height_ang": -11.17, "segregation_energy_eV": {"r2SCAN": 0.006}, "r2SCAN": {"without_the_guest": {"stacking": "cubic", "neighbours_ang": "4 Al at 2.676"}, "neighbours_ang": "4 Al at 2.628", "move_off_the_site_ang": 0.0, "bader_charge_e": -1.5, "gap_on_a_mesh_that_misses_the_band_edges_eV": 1.4}}, {"height_ang": 13.84, "role": "the reference", "stands_at_eV": 0.0, "r2SCAN": {"without_the_guest": {"stacking": "cubic", "neighbours_ang": "4 Al at 2.676"}, "neighbours_ang": "2 Al at 2.627, 2 Al at 2.630", "move_off_the_site_ang": 0.0, "bader_charge_e": -1.5, "gap_on_a_mesh_that_misses_the_band_edges_eV": 1.4}}], "clean_fault_r2SCAN": {"energy_mJ_per_m2": 29.4, "expansion_along_the_normal_ang": 0.032, "volume_for_each_site_ang3": 29.55}, "perfect_crystal_r2SCAN": {"space_group": "F-43m (216)", "unstrained_cell_to_which_the_indices_refer": {"a_ang": 6.181, "b_ang": 6.181, "c_ang": 6.181, "alpha": 90.0, "beta": 90.0, "gamma": 90.0}, "bulk_modulus_at_fixed_shape_and_sites_GPa": 56, "unstrained_gap_on_its_own_denser_mesh_eV": 1.49}, "structures_r2SCAN": {"about": "The atoms are those nearest the guest, in Å from it, with z along the fault's normal.", "cell_ang": [[13.112, -7.57, 0.0], [0.0, 15.14, 0.0], [0.0, 0.0, 28.58]], "at_a_height_of_-0.45_ang": ["Se 0.000 0.000 0.000", "Al 2.147 1.238 0.877", "Al 0.001 -2.478 0.877", "Al -2.147 1.239 0.878", "Al 0.001 0.000 -2.640", "Sb -4.334 -0.021 -0.016", "Sb -2.149 3.764 -0.016", "Sb 2.152 3.763 -0.016", "Sb -2.183 -3.745 -0.016", "Sb 4.336 -0.020 -0.016", "Sb 2.186 -3.745 -0.016", "Sb -2.159 1.246 3.559", "Sb 0.002 -2.496 3.558", "Sb 2.163 1.247 3.558", "Sb 0.001 -2.517 -3.545", "Sb -2.179 1.258 -3.545", "Sb 2.181 1.258 -3.545", "Al 0.002 -0.001 4.510"], "at_the_reference": ["Se 0.000 0.000 0.000", "Al 0.000 0.001 -2.625", "Al 2.146 -1.240 0.878", "Al -2.147 -1.239 0.877", "Al -0.001 2.480 0.877", "Sb 2.152 -1.243 3.546", "Sb -2.156 -1.243 3.546", "Sb 2.177 1.258 -3.528", "Sb -0.002 2.487 3.546", "Sb -0.001 -2.514 -3.527", "Sb -2.179 1.258 -3.527", "Sb 4.336 0.015 -0.009", "Sb 2.180 3.749 -0.009", "Sb -2.157 -3.763 -0.009", "Sb 2.155 -3.763 -0.010", "Sb -4.338 0.015 -0.009", "Sb -2.183 3.749 -0.009"]}, "run_times": ["r²SCAN relaxation of the perfect crystal, in VASP (2 atoms): 139 s on 16 vCPUs (AMD EPYC).", "r²SCAN relaxation of a fault, with single points of it and of the perfect crystal, in VASP, 2 runs (16 to 28 atoms): 606 to 911 s each on 32 vCPUs (AMD EPYC, Intel Xeon).", "a search of a guest's sites and forms on the learned potential PET-MAD (192 atoms): 89 s on 16 vCPUs (AMD EPYC).", "r²SCAN runs of the wide cell without a guest, in VASP, 2 runs (192 atoms): 1,183 to 4,555 s each on 32 vCPUs (AMD EPYC).", "r²SCAN relaxation and single point of a guest at one site, in VASP, 5 runs (192 atoms): 1,957 to 3,513 s each on 32 vCPUs (AMD EPYC).", "HSE06 single points on r²SCAN's structures, in VASP, 3 runs (192 atoms): 1,872 to 2,484 s each on 32 vCPUs (AMD EPYC).", "PBEsol search for the perfect crystal's volume, in VASP (2 atoms): 26 s on 16 vCPUs (AMD EPYC).", "PBEsol single points on r²SCAN's structures, in VASP, 3 runs (192 atoms): 443 to 550 s each on 32 vCPUs (AMD EPYC)."]}